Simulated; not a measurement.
{"title": "Ordered monolayers of R–SH (R = benzyl) on bare Cu₂O(111)", "method": "Plane-wave PAW DFT in VASP 6.6.1, at 0 K with no vibrations. rev-vdW-DF2 relaxed the structures, and r²SCAN+rVV10, optB88-vdW and BEEF-vdW are single points on those. The three vdW-DFs use VASP's recommended PAW datasets at 500 eV, and r²SCAN+rVV10 harder ones at 600 eV. The single points have real-space projectors, a dipole correction and on a metal a finer mesh of k-points than the relaxations. Smearing is Gaussian, of 0.15 eV on a metal and otherwise 0.03, and energies are extrapolated to none. At each density, rigid molecules with extended chains were packed from random starts, the learned potential PET-MAD-S with D3 relaxed and varied the best of those, and DFT relaxed the lowest few. The free molecule is the lowest of up to four conformers, with its chain extended. A second search on the potential began from the lowest arrangements of the heads and their protons that it had found with ethyl tails.", "known_errors": "This kind of calculation missed our marks against measured monolayers, each of which was compared at its measured density, or else at the one with the lowest energy per molecule. For 33 layers the change of work function was off by 0.5 to 0.6 eV (69 to 87%, by the functional), mostly too negative, which is about as poor as guessing one value. Only 8 of those were measured from a clean face, and there rev-vdW-DF2 was off by 0.4 eV (56%). The tilts of 22 were off by 23° (109%), mostly too large. The thicknesses of 13 were off by 18%, and the densities of 18 by 19%, both mostly too small. The energies are unchecked. A second, harder search of 55 random layers found a packing over 0.1 eV lower for 3 of them, by up to 0.3 eV (16%). It moved their changes of work function, which depend strongly on the packing, by about 0.14 eV (12%) on average, and by up to 1.6 eV. Finer k-points moved 16 layers' energies by at most 0.02 eV (0.3% on average). The layer is a perfect crystal with at most three molecules in its cell, on a flat face. So small a cell can space the heads unevenly, which overstates a layer's crowding. A real layer has disordered chains, domains and pinholes, and may rebuild the face, as thiolates do on Cu, Ag and Au by binding adatoms. The search started from the stated form of the head, with acidic protons free to move, so another form may be lower. No barrier to forming the layer, or to its falling apart, was calculated. The energies leave out the entropy that a gas loses on binding, and any solvent, so they don't by themselves say which density forms. ", "face": {"name": "bare Cu₂O(111)", "made": "The slab was cut from the bulk crystal, with 4 trilayers, of which the lowest 2 are held. Its back is bare and relaxed. It keeps the lattice constants of r²SCAN+rVV10, and was relaxed again in each layer's own cell.", "reference": "In some cells the clean face takes another form, which in rev-vdW-DF2 lowers its energy by 0.13 eV per nm², and changes its work function by -0.13 eV. The energies and changes of work function all count from that form, whose gain per area and vacuum level are from runs in one such cell.", "caveat": "This is the stoichiometric face, whose singly bonded Cu have sunk sideways, 1.6 Å from their sites, and move easily. A face without them may be more stable, and wasn't tried."}, "molecule": {"formula": "C₇H₈S", "smiles": "SCc1ccccc1", "R": "benzyl"}, "equation": "R–SH → RS* + H*", "notation": "* marks what is on the face, and a negative energy is downhill from the clean face and the gas. The H* is on one of the face's anions. A tilt is from the face's normal, and the thickness runs from the clean face's highest atom to each molecule's highest, both other than H, and is averaged over the cell's molecules. The change of work function is that of the vacuum level over the face, against that under the slab. It leaves out band bending.", "layers": [{"molecules_per_nm²": 4.84, "area_per_molecule_Å²": 20.7, "molecules_in_the_cell": 3, "k_points": "2×3", "energy_of_the_equation_per_molecule_eV": {"rev-vdW-DF2": -1.99, "r²SCAN+rVV10": -2.16, "optB88-vdW": -2.18, "BEEF-vdW": -1.59}, "energy_per_area_in_rev-vdW-DF2_eV_per_nm²": -9.6, "change_of_work_function_eV": {"rev-vdW-DF2": -1.47, "r²SCAN+rVV10": -1.48, "optB88-vdW": -1.48, "BEEF-vdW": -1.36}, "tilt_of_each_tail_degrees": [17, 16, 36], "thickness_Å": 6.8, "each_molecule's_bonds_to_the_face_Å": ["S–Cu 2.16, S–Cu 2.17", "S–Cu 2.14, S–Cu 2.15", "S–Cu 2.16, S–Cu 2.17"], "packings_relaxed_with_the_potential": 428, "DFT's_other_packings_above_it_eV_per_molecule": [0.04, 0.09], "doubts": ["Some of these results are doubtful; see the notes after them."], "notes_on_the_results": {"doubts": ["The molecules have pulled 2 Cu a cell out of the face, so they may go on to etch it."]}}, {"molecules_per_nm²": 3.23, "area_per_molecule_Å²": 31.0, "molecules_in_the_cell": 1, "k_points": "3×3", "energy_of_the_equation_per_molecule_eV": {"rev-vdW-DF2": -2.04, "r²SCAN+rVV10": -2.3, "optB88-vdW": -2.23, "BEEF-vdW": -1.73}, "energy_per_area_in_rev-vdW-DF2_eV_per_nm²": -6.6, "change_of_work_function_eV": {"rev-vdW-DF2": -1.13, "r²SCAN+rVV10": -1.11, "optB88-vdW": -1.14, "BEEF-vdW": -1.01}, "tilt_of_each_tail_degrees": [45], "thickness_Å": 5.1, "each_molecule's_bonds_to_the_face_Å": ["S–Cu 2.17, S–Cu 2.20"], "packings_relaxed_with_the_potential": 181, "DFT's_other_packings_above_it_eV_per_molecule": [0.01, 0.18], "notes_on_the_results": {"doubts": ["One of the face's Cu has moved by 1.4 Å under the layer, and the values include that change of the face."]}}], "between_the_densities": {"molecules_per_nm²_with_the_lowest_energy_per_molecule": {"rev-vdW-DF2": 3.23, "r²SCAN+rVV10": 3.23, "optB88-vdW": 3.23, "BEEF-vdW": 3.23}, "one_density_is_within_0.05_eV_of_the_lowest_in_every_method": true, "energy_of_each_added_molecule_eV": {"from 3.23 to 4.84 per nm²": {"rev-vdW-DF2": -1.9, "r²SCAN+rVV10": -1.9, "optB88-vdW": -2.1, "BEEF-vdW": -1.3}}, "note": "An added molecule's energy is a small difference between two layers, which magnifies their errors several times."}, "structure_of_one_layer": {"molecules_per_nm²": 4.84, "cell_Å": [[0.0, 10.362, 0.0], [-5.982, 0.0, 0.0], [0.0, 0.0, 36.0]], "atoms_Å": ["O -5.47 6.92 1.00 held", "Cu -2.01 4.68 2.22 held", "Cu -0.87 7.84 1.72 held", "Cu -4.03 7.78 1.63 held", "Cu -5.60 5.26 1.69 held", "O -2.49 8.65 2.11 held", "O -3.14 5.58 3.47 held", "Cu -2.94 8.86 3.91 held", "Cu -4.65 6.40 4.16 held", "Cu -1.66 6.41 4.21 held", "Cu -0.22 9.05 4.25 held", "O -0.15 7.29 4.84 held", "O -3.24 9.01 5.77", "Cu -0.19 7.25 6.69", "Cu -4.72 9.88 6.51", "Cu -1.74 9.91 6.46", "Cu -3.25 7.29 6.47", "O -3.22 5.58 7.22", "O -0.26 7.22 8.56", "Cu -3.34 5.42 9.09", "Cu 0.39 9.44 10.96", "Cu -4.60 8.07 8.93", "Cu 0.85 6.85 11.35", "O -2.88 8.81 9.22", "O -2.48 1.74 1.00 held", "Cu -5.00 9.86 2.22 held", "Cu -3.86 2.66 1.72 held", "Cu -1.04 2.60 1.63 held", "Cu -2.60 0.08 1.69 held", "O -5.48 3.47 2.11 held", "O -0.15 0.39 3.47 held", "Cu -5.93 3.68 3.91 held", "Cu -1.66 1.22 4.16 held", "Cu -4.65 1.23 4.21 held", "Cu -3.21 3.87 4.25 held", "O -3.14 2.11 4.84 held", "O -0.23 3.85 5.77", "Cu -3.16 2.11 6.69", "Cu -1.74 4.71 6.46", "Cu -4.69 4.68 6.47", "Cu -0.21 2.13 6.52", "O -0.25 0.38 7.21", "O -3.17 2.13 8.56", "Cu -0.01 11.16 9.02", "Cu -4.73 3.19 8.83", "Cu -1.67 3.19 8.85", "Cu -3.02 10.65 8.83", "O -0.23 4.21 9.44", "S 0.83 11.57 10.97", "C -0.49 12.02 12.19", "C -0.16 11.64 13.62", "C -1.12 11.89 14.61", "C -0.84 11.65 15.95", "C 0.40 11.14 16.33", "C 1.36 10.87 15.35", "C 1.08 11.11 14.01", "H -1.45 11.56 11.87", "H -0.62 13.11 12.10", "H -2.10 12.30 14.33", "H -1.60 11.86 16.70", "H 0.62 10.95 17.38", "H 2.33 10.46 15.64", "H 1.84 10.90 13.25", "S 2.67 5.70 11.21", "C 2.36 4.13 12.15", "C 2.75 4.30 13.59", "C 1.87 3.93 14.61", "C 2.26 4.00 15.95", "C 3.53 4.47 16.29", "C 4.41 4.87 15.28", "C 4.03 4.78 13.94", "H 2.97 3.36 11.64", "H 1.30 3.84 12.04", "H 0.87 3.57 14.36", "H 1.55 3.70 16.73", "H 3.83 4.53 17.34", "H 5.40 5.25 15.54", "H 4.72 5.11 13.15", "S -1.00 7.92 11.65", "C -1.54 8.34 13.36", "C -0.65 8.03 14.55", "C -1.20 8.24 15.82", "C -0.48 7.93 16.97", "C 0.81 7.42 16.88", "C 1.37 7.22 15.61", "C 0.65 7.54 14.46", "H -2.48 7.76 13.46", "H -1.80 9.41 13.36", "H -2.22 8.64 15.91", "H -0.94 8.10 17.95", "H 1.38 7.16 17.78", "H 2.38 6.81 15.52", "H 1.11 7.37 13.48", "H -0.27 5.15 9.13", "H -2.56 8.66 10.14", "H -1.06 7.74 8.82"]}, "run_times": ["rev-vdW-DF2 relaxation of a molecule in VASP, with the learned potential PET-MAD-S choosing the steps, 2 runs (16 atoms): 227 to 473 s each on 32 vCPUs (AMD EPYC).", "single points of a molecule in VASP, in rev-vdW-DF2, optB88-vdW, BEEF-vdW (16 atoms): 255 s on 32 vCPUs (AMD EPYC).", "single points of a molecule in VASP, in r²SCAN+rVV10 (16 atoms): 181 s on 32 vCPUs (AMD EPYC).", "search over packings with the learned potential PET-MAD-S and D3, 7 runs (75 to 96 atoms): 656 to 1,852 s each on 32 vCPUs (AMD EPYC).", "rev-vdW-DF2 relaxation in VASP, with the learned potential PET-MAD-S choosing the steps, 3 runs (96 atoms): 962 to 1,949 s each on 32 vCPUs (AMD EPYC).", "rev-vdW-DF2 relaxation in VASP, with the learned potential PET-MAD-S choosing the steps, 7 runs (24 to 48 atoms): 513 to 10,776 s each on 16 vCPUs (AMD EPYC).", "single points in VASP, in rev-vdW-DF2, optB88-vdW, BEEF-vdW (96 atoms): 945 s on 32 vCPUs (AMD EPYC).", "single points in VASP, in r²SCAN+rVV10, 4 runs (24 to 96 atoms): 270 to 628 s each on 32 vCPUs (AMD EPYC, Intel Xeon).", "single points in VASP, in rev-vdW-DF2, with spin (96 atoms): 912 s on 32 vCPUs (AMD EPYC).", "single points in VASP, in rev-vdW-DF2, optB88-vdW, BEEF-vdW, 3 runs (24 to 48 atoms): 585 to 1,473 s each on 16 vCPUs (AMD EPYC).", "search over packings with the learned potential PET-MAD-S and D3, 7 runs (33 to 40 atoms): 146 to 400 s each on 16 vCPUs (AMD EPYC, Intel Xeon).", "single points in VASP, in rev-vdW-DF2, with spin (40 atoms): 410 s on 16 vCPUs (AMD EPYC)."]}